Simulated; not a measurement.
{"series": "Adsorption of EtSH on β-Si₃N₄(0001), beyond DFT", "what_changes": "how the surface is ended", "about": "These values are gathered from the members' own records, and the series may have further members that aren't given here. A pair of members is compared in the methods that have both. The methods disagree on it if two put it in opposite orders, each by more than any stated margin, and it's otherwise too close to tell if one is within that margin. Signs are counted likewise. A percentage is null where the mean size is within the margin. Agreement between methods doesn't show that they're right.", "quantities": [{"quantity": "adsorption energy, in eV", "methods_and_checks": ["Plane-wave PAW DFT, with one adsorbate in a periodic slab's cell. A learned potential proposed the poses, r²SCAN+rVV10 relaxed the best, and the other functionals took its lowest structure, which they relaxed again on metals and left as it was elsewhere, so another form may be lower in them. Each value is for the lowest structure found in which the adsorbate stays whole, counted from the clean slab and the free adsorbate, and is negative for binding. A member that reacted in every start, or in effect in its lowest structure, is missing. Reactions weren't searched for and no barrier was calculated, so a member with no remark on a lower product may be only metastable too. Members can also differ in their cell, as each one's coverage shows, and unlike surfaces in their slab's thickness and in how fully they're ended. The methods beyond DFT are single points on r²SCAN+rVV10's structures. The RPA takes the whole slab and PBEsol's orbitals, and rSE adds renormalised single excitations. A CCSD(T)-corrected value is RPA+rSE's on the slab, or failing that r²SCAN+rVV10's, plus CCSD(T)'s difference from it on a capped cluster."], "members": [{"member": "bare β-Si₃N₄(0001)", "note": "0.7 per nm²; S bonded to the surface's Si at 2.28 Å; counted from a metastable form of the clean slab; the search also met a lower product of a reaction, at -3.31 eV in r²SCAN+rVV10; in r²SCAN+rVV10 its class is unchecked against measurements; in CCSD(T) its class is unchecked against measurements", "CCSD(T)-corrected": -1.87, "RPA+rSE": -1.86, "RPA": -1.72, "r²SCAN+rVV10": -1.96, "rev-vdW-DF2": -1.82, "RPBE-D3": -1.76, "HSE06-D3": -2.07, "ωB97M-V": -1.93}, {"member": "β-Si₃N₄(0001) with 6.0 F and 6.0 NH per nm²", "note": "0.7 per nm²; hydrogen-bonded; in r²SCAN+rVV10 its class is unchecked against measurements; in CCSD(T) its class is unchecked against measurements", "CCSD(T)-corrected": -0.41, "RPA+rSE": -0.43, "RPA": -0.33, "r²SCAN+rVV10": -0.47, "rev-vdW-DF2": -0.4, "RPBE-D3": -0.43, "HSE06-D3": -0.5, "ωB97M-V": -0.48}, {"member": "β-Si₃N₄(0001) with 6.0 NH₂ and 6.0 NH per nm²", "note": "0.7 per nm²; no bond to the surface; in r²SCAN+rVV10 its class is unchecked against measurements; in CCSD(T) its class is unchecked against measurements", "CCSD(T)-corrected": -0.37, "RPA+rSE": -0.39, "RPA": -0.3, "r²SCAN+rVV10": -0.43, "rev-vdW-DF2": -0.38, "RPBE-D3": -0.43, "HSE06-D3": -0.46, "ωB97M-V": -0.45}, {"member": "β-Si₃N₄(0001) with 6.0 OH and 6.0 NH per nm²", "note": "0.7 per nm²; hydrogen-bonded; counted from a metastable form of the clean slab; in r²SCAN+rVV10 its class is unchecked against measurements; in CCSD(T) its class is unchecked against measurements", "CCSD(T)-corrected": -0.46, "RPA+rSE": -0.48, "RPA": -0.37, "r²SCAN+rVV10": -0.54, "rev-vdW-DF2": -0.46, "RPBE-D3": -0.48, "HSE06-D3": -0.55, "ωB97M-V": -0.56}], "agreement": {"margin": 0.05, "all methods": {"on_each_member's_sign": {"agree": 4, "disagree": 0}, "on_each_pair's_order": {"agree": 3, "disagree": 0, "too_close_to_tell": 3}}, "RPA+rSE against CCSD(T)-corrected": {"on_each_member's_sign": {"agree": 4, "disagree": 0}, "on_each_pair's_order": {"agree": 4, "disagree": 0, "too_close_to_tell": 2}, "mean_difference": -0.0125, "mean_absolute_difference_as_percent_of_the_mean_size": 2.3, "mean_absolute_difference_in_changes_between_members_as_percent_of_their_mean_size": 2.0}, "RPA against CCSD(T)-corrected": {"on_each_member's_sign": {"agree": 4, "disagree": 0}, "on_each_pair's_order": {"agree": 4, "disagree": 0, "too_close_to_tell": 2}, "mean_difference": 0.0975, "mean_absolute_difference_as_percent_of_the_mean_size": 12.5, "mean_absolute_difference_in_changes_between_members_as_percent_of_their_mean_size": 5.5}, "r²SCAN+rVV10 against CCSD(T)-corrected": {"on_each_member's_sign": {"agree": 4, "disagree": 0}, "on_each_pair's_order": {"agree": 4, "disagree": 0, "too_close_to_tell": 2}, "mean_difference": -0.0725, "mean_absolute_difference_as_percent_of_the_mean_size": 9.3, "mean_absolute_difference_in_changes_between_members_as_percent_of_their_mean_size": 2.4}, "rev-vdW-DF2 against CCSD(T)-corrected": {"on_each_member's_sign": {"agree": 4, "disagree": 0}, "on_each_pair's_order": {"agree": 4, "disagree": 0, "too_close_to_tell": 2}, "mean_difference": 0.0125, "mean_absolute_difference_as_percent_of_the_mean_size": 2.3, "mean_absolute_difference_in_changes_between_members_as_percent_of_their_mean_size": 4.2}, "RPBE-D3 against CCSD(T)-corrected": {"on_each_member's_sign": {"agree": 4, "disagree": 0}, "on_each_pair's_order": {"agree": 3, "disagree": 0, "too_close_to_tell": 3}, "mean_difference": 0.0025, "mean_absolute_difference_as_percent_of_the_mean_size": 6.8, "mean_absolute_difference_in_changes_between_members_as_percent_of_their_mean_size": 11.2}, "HSE06-D3 against CCSD(T)-corrected": {"on_each_member's_sign": {"agree": 4, "disagree": 0}, "on_each_pair's_order": {"agree": 4, "disagree": 0, "too_close_to_tell": 2}, "mean_difference": -0.117, "mean_absolute_difference_as_percent_of_the_mean_size": 15.1, "mean_absolute_difference_in_changes_between_members_as_percent_of_their_mean_size": 7.3}, "ωB97M-V against CCSD(T)-corrected": {"on_each_member's_sign": {"agree": 4, "disagree": 0}, "on_each_pair's_order": {"agree": 4, "disagree": 0, "too_close_to_tell": 2}, "mean_difference": -0.0775, "mean_absolute_difference_as_percent_of_the_mean_size": 10.0, "mean_absolute_difference_in_changes_between_members_as_percent_of_their_mean_size": 2.9}}}]}